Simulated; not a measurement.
{"formula": "Hf5Ru6In", "space_group": "Immm", "property": "orbital make-up of the electronic states", "method": {"name": "r²SCAN, with Löwdin's projections of the states", "program": "our DFT code", "known_error": "In our tests on 61 crystals, our DFT code and VASP agreed within 0.05 eV on a centre and 1 point on a share nine times in ten, but another choice of orbitals often changes a share by 10 to 60% of itself, and typically moves a centre by 0.1 eV, or by 0.3 for an early metal's d and 0.7 for a metal's p."}, "notes": ["Our DFT code projects the states on free atoms' orbitals, made orthogonal by Löwdin's method, and our own script averages over energy, so counts and shares are approximate.", "A shell's centre is the mean energy of the middle 80% of its filled states, over all its element's atoms, and its marks are the means around their 10% and 90% points. Its count includes its share of the bonds, so a formally empty shell has one too.", "Energies are from the Fermi level, and states are counted down to −12 eV, or −17 for Hf 5d, In 5s and In 5p. A shell may have gaps between its marks, so its centre is a mean and needn't be a level. Weight in a distant band can pull a mark far out, and the centre too.", "Densities of states are of both spins, and are converged to about 5%, except beside narrow peaks and in dips. Those at the Fermi level are averaged over about 0.1 eV, so beside a steep edge they take in its tail.", "The rest of the states lies in shells that aren't named, such as most elements' outer s, or in no orbital, as between the atoms. Most metals' empty p shells aren't projected on, so their neighbours' counts and shares take in part of that weight.", "These states are calculated without spin–orbit coupling, which would split Hf 5d and In 5p."], "values": {"filled_shells": {"Hf 5d": {"electrons_per_atom": 2.8, "centre_eV": -2.66, "lower_mark_eV": -4.4, "upper_mark_eV": -0.8}, "Ru 4d": {"electrons_per_atom": 7.4, "centre_eV": -2.31, "lower_mark_eV": -4.0, "upper_mark_eV": -0.9}, "In 5s": {"electrons_per_atom": 1.0, "centre_eV": -6.61, "lower_mark_eV": -7.9, "upper_mark_eV": -2.2}, "In 5p": {"electrons_per_atom": 2.2, "centre_eV": -3.3, "lower_mark_eV": -5.3, "upper_mark_eV": -0.9}}, "states_at_the_fermi_level_per_eV_per_atom": 0.22, "mean_states_per_eV_per_atom_in_ranges_from_the_fermi_level": {"−1.5 to 0 eV": 0.92, "−0.3 to 0 eV": 0.35, "0 to 0.3 eV": 0.16, "0 to 1.5 eV": 0.35}, "shares_at_the_fermi_level_percent": {"Ru 4d": 35, "Hf 5d": 28, "In 5p": 8, "In 5s": 1, "the rest": 26}, "states_at_the_fermi_level_per_eV_per_atom_of_its_element": {"Hf 5d": 0.15, "Ru 4d": 0.15, "In 5s": 0.035, "In 5p": 0.22}}, "structure": {"cell": {"a": 4.554, "b": 6.462, "c": 13.642}, "sites": [["Hf", "2a", 0, 0, 0], ["Hf", "4i", 0, 0, 0.339], ["Hf", "4j", 0.5, 0, 0.1683], ["Ru", "4h", 0, 0.2588, 0.5], ["Ru", "8l", 0, 0.246, 0.1693], ["In", "2d", 0.5, 0, 0.5]], "relaxed_in": "r²SCAN", "starting_structure": "a guess, made by putting other elements into another crystal's structure, and relaxing or resizing it with learned potentials"}, "ground_state": {"method": "r²SCAN", "program": "our DFT code", "energy_above_hull_meV_per_atom": 0, "magnetic_order": "none"}, "notes_on_the_results": {"notes": ["Within 1.5 eV of the Fermi level the density of states, per eV and atom and averaged over about 0.1 eV, is highest (1.76) at the lower end of that range. Within 1.5 eV of the Fermi level it is lowest (0.075) at +0.65 eV."]}, "run_times": {"this_property": ["Our DFT code, r²SCAN single point with density of states (12 atoms, 8×8×8 k-mesh, 15×15×15 k-mesh for the density of states): 71 s on 16 vCPUs (AMD EPYC)."]}}